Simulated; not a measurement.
{"formula": "Rb2ZnGe2O6", "space_group": "C222_1", "property": "band gap", "method": {"name": "HSE06, without phonons or spin–orbit coupling, but for the values that name the coupling", "program": "dft", "known_error": "In our tests on crystals other than halides to which it gave 4 to 6 eV, HSE06 missed 14 measured band gaps by 0.4 eV on average, nearly always too narrow, and 28 edges of absorption by as much, either way."}, "values": {"band_gap_eV": 4.8, "gap_type": "direct", "valence_top_at": "Γ", "conduction_bottom_at": "Γ", "least_direct_gap_eV": 4.8, "band_gap_with_spin_orbit_eV": 4.8}, "structure": {"cell": {"a": 6.609, "b": 9.86, "c": 10.962}, "sites": [["Rb", "8c", 0.1152, 0.1738, 0.0752], ["Zn", "4b", 0, 0.8085, 0.25], ["Ge", "8c", 0.1555, 0.4828, 0.8607], ["O", "4a", 0.5129, 0, 0], ["O", "4b", 0, 0.4375, 0.25], ["O", "8c", 0.1269, 0.0798, 0.625], ["O", "8c", 0.1964, 0.313, 0.83]], "relaxed_in": "r²SCAN", "starting_structure": "a guess, made by putting other elements into another crystal's structure, and relaxing or resizing it with learned potentials"}, "ground_state": {"method": "r²SCAN", "program": "dft", "energy_above_hull_meV_per_atom": 0, "band_gap_eV": 3.62, "magnetic_order": "none"}, "notes_on_the_results": {"notes": ["Spin–orbit coupling doesn't change the gap in r²SCAN on this structure, and so is taken not to change HSE06's."]}, "run_times": {"this_property": ["HSE06 single point with band energies (22 atoms, 18 k-points, bands at 4 k-points): 28 s on 16 vCPUs (Intel Xeon).", "r²SCAN+SOC single point with band energies (22 atoms, 32 k-points, with a search for the band edges over many further k-points): 1.8 min on 16 vCPUs (AMD EPYC).", "Together these used 36 vCPU-minutes.", "Of these, the runs added for a study of the band edges with spin–orbit coupling (methods run: r²SCAN+SOC) used 29 vCPU-minutes.", "A calculation may also rest on runs that weren't added for it."]}}